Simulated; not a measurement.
{"property": "segregation of a dopant, solute or vacancy to a planar fault", "host": "Mo", "host_structure": "bcc", "fault": "top of the slip by 1/2[1 1 -1] on (1 1 2)", "guest": "Ag on a site of Mo", "series": ["Guests on sites of Mo at the top of the slip by 1/2[1 1 -1] on (1 1 2) in bcc Mo"], "definition": "A segregation energy is that of the cell with the guest at a site, less that with it at the reference, 11.0 Å from the fault's middle. A negative one means that the fault binds the guest. The crystal has slipped by 0.43 of the vector, where its energy is highest, so a negative one lowers the barrier to slip.", "method": "r²SCAN, with plane waves and PAW, in a fixed periodic cell of 102 sites, in which the faults lie 22 Å apart and the guest 8.9 Å from its images. The learned potential PET-MAD, which knows no charge, relaxed 15 starts, with the guest or its neighbours pushed off each site. r²SCAN relaxed every atom, from each ideal site, keeping each start's symmetry, with each atomic plane's centre held sideways. The plane waves faded out smoothly about a cutoff of 450 eV, with Gaussian smearing of 0.2 eV, and energies are taken to zero width. It was relaxed on 4×4×1 k-points, and its energy is on 7×7×2. The DFT code's search for lower electronic states ran on each final structure, on the coarser mesh, and included magnetic ones. PBEsol and RPBE repeated the main sites as single points on r²SCAN's structures, at 330 and 330 eV. The structures were scaled by 0.993 for PBEsol and 1.008 for RPBE, which brings the pure host to that functional's own volume. There is no spin–orbit coupling, and no vibration or temperature. Neighbours are listed out to 3.33 Å, or to 1.22 times the nearest one's distance if that is more.", "known_errors": "These segregation energies haven't been checked against measurements. Wider or longer cells, or denser k-meshes, moved the energies of ten substitutional solutes in nonmagnetic elemental metals by 0.005 eV (5%) on average, and at most by 0.02. Larger cells weren't tried in compounds. A search with three times the starts and no symmetry changed one of 13 cases drawn at random, none of them an interstitial, by over 0.01 eV. That was Ni in TiN, by 0.06, which can leave its site in several directions. A metal's expansion is an estimate, corrected by the finer mesh's stress and a guessed stiffness, and can differ by 0.05 Å from its relaxed structure's.", "segregation_energy_on_the_site_nearest_the_fault's_middle_eV": {"r2SCAN": -0.968, "PBEsol": -0.914, "RPBE": -0.898}, "agreement": "The methods agree on the sign. They span 0.07, or 8% of their mean size.", "sites": [{"height_ang": -0.75, "segregation_energy_eV": {"r2SCAN": -0.968, "PBEsol": -0.914, "RPBE": -0.898}, "r2SCAN": {"without_the_guest": {"neighbours_ang": "2 Mo at 2.701, 3 Mo at 2.724, 2 Mo at 2.729, 1 Mo at 2.857, 3 Mo at 3.147", "bader_charge_e": -0.03}, "neighbours_ang": "2 Mo at 2.726, 1 Mo at 2.749, 2 Mo at 2.778, 1 Mo at 2.832, 1 Mo at 2.864, 1 Mo at 2.908, 2 Mo at 3.099, 1 Mo at 3.137", "move_off_the_site_ang": 0.03, "bader_charge_e": -0.6, "segregation_on_the_coarser_mesh_eV": -0.958}}, {"height_ang": -2.03, "segregation_energy_eV": {"r2SCAN": -0.6, "PBEsol": -0.545, "RPBE": -0.538}, "r2SCAN": {"without_the_guest": {"neighbours_ang": "1 Mo at 2.715, 4 Mo at 2.727, 2 Mo at 2.730, 1 Mo at 2.857, 1 Mo at 3.139, 4 Mo at 3.150", "bader_charge_e": 0.02}, "neighbours_ang": "1 Mo at 2.780, 2 Mo at 2.788, 1 Mo at 2.791, 2 Mo at 2.796, 1 Mo at 2.818, 1 Mo at 2.846, 2 Mo at 3.088, 1 Mo at 3.162, 2 Mo at 3.173", "move_off_the_site_ang": 0.08, "bader_charge_e": -0.62, "segregation_on_the_coarser_mesh_eV": -0.597}}, {"height_ang": -3.32, "segregation_energy_eV": {"r2SCAN": -0.012}, "r2SCAN": {"without_the_guest": {"neighbours_ang": "1 Mo at 2.715, 3 Mo at 2.722, 4 Mo at 2.730, 1 Mo at 3.139, 3 Mo at 3.145, 2 Mo at 3.152", "bader_charge_e": 0.01}, "neighbours_ang": "1 Mo at 2.769, 3 Mo at 2.783, 3 Mo at 2.789, 1 Mo at 2.797, 1 Mo at 3.089, 2 Mo at 3.115, 1 Mo at 3.118, 2 Mo at 3.125", "move_off_the_site_ang": 0.01, "bader_charge_e": -0.61, "segregation_on_the_coarser_mesh_eV": -0.011}}, {"height_ang": -9.74, "segregation_energy_eV": {"r2SCAN": 0.006}, "r2SCAN": {"without_the_guest": {"neighbours_ang": "7 Mo at 2.728, 1 Mo at 2.732, 5 Mo at 3.150, 1 Mo at 3.154", "bader_charge_e": 0.0}, "neighbours_ang": "6 Mo at 2.789, 2 Mo at 2.792, 2 Mo at 3.116, 4 Mo at 3.121", "move_off_the_site_ang": 0.0, "bader_charge_e": -0.61, "segregation_on_the_coarser_mesh_eV": -0.02}}, {"height_ang": -11.03, "role": "the reference", "stands_at_eV": 0.0, "r2SCAN": {"without_the_guest": {"neighbours_ang": "8 Mo at 2.729, 6 Mo at 3.150", "bader_charge_e": 0.0}, "neighbours_ang": "8 Mo at 2.789, 6 Mo at 3.119", "move_off_the_site_ang": 0.0, "bader_charge_e": -0.61}}], "relaxation_volume_at_the_reference_from_the_cell's_pressure_r2SCAN_ang3": 1.3, "clean_fault_r2SCAN": {"energy_mJ_per_m2": 1591, "expansion_along_the_normal_ang": 0.18, "volume_for_each_site_ang3": 15.77}, "perfect_crystal_r2SCAN": {"space_group": "Im-3m (229)", "unstrained_cell_to_which_the_indices_refer": {"a_ang": 3.151, "b_ang": 3.151, "c_ang": 3.151, "alpha": 90.0, "beta": 90.0, "gamma": 90.0}, "bulk_modulus_at_fixed_shape_and_sites_GPa": 272}, "structures_r2SCAN": {"about": "The atoms are those nearest the guest, in Å from it, with z along the fault's normal.", "cell_ang": [[0.0, -8.912, 0.0], [8.186, 4.456, 0.0], [0.646, -2.228, 22.051]], "at_a_height_of_-0.75_ang": ["Ag 0.000 0.000 0.000", "Mo -0.316 2.261 1.488", "Mo -0.328 -2.261 1.487", "Mo 0.893 0.000 -2.599", "Mo -0.945 -2.273 -1.286", "Mo -0.950 2.275 -1.282", "Mo 0.619 0.002 2.763", "Mo 2.864 0.005 -0.031", "Mo -2.908 -0.006 -0.015", "Mo 1.782 2.194 -1.269", "Mo 1.782 -2.194 -1.272", "Mo -1.832 0.001 -2.547", "Mo -2.111 0.001 2.783", "Mo 2.439 -2.266 1.509", "Mo 2.443 2.267 1.510", "Mo -3.002 -2.226 1.497", "Mo -3.003 2.226 1.493", "Mo 3.322 -0.001 2.740", "Mo 3.624 0.000 -2.575", "Mo -0.032 -2.228 -3.851", "Mo -0.031 2.229 -3.851", "Mo -0.040 -4.455 -0.035", "Mo -3.654 2.215 -1.298", "Mo -3.656 -2.215 -1.300", "Mo -1.202 2.231 4.055", "Mo -1.202 -2.230 4.057", "Mo 1.525 -2.227 4.058", "Mo 1.525 2.229 4.060"], "at_the_reference": ["Ag 0.000 0.000 0.000", "Mo 0.916 2.283 1.312", "Mo -0.916 -2.283 -1.312", "Mo 0.917 -2.284 1.313", "Mo 0.920 0.001 -2.632", "Mo -0.920 -0.001 2.632", "Mo -0.917 2.284 -1.313", "Mo 2.792 0.000 0.003", "Mo -2.792 0.000 -0.003", "Mo 1.801 0.000 2.545", "Mo -1.801 0.000 -2.545", "Mo 1.814 -2.197 -1.271", "Mo -1.814 2.197 1.271", "Mo 1.815 2.197 -1.270", "Mo -1.815 -2.197 1.270", "Mo 3.626 -2.227 1.293", "Mo -3.626 2.227 -1.293", "Mo 3.626 2.227 1.294", "Mo -3.626 -2.227 -1.294", "Mo 0.000 -4.456 0.000", "Mo -3.643 0.000 2.575", "Mo 3.643 0.000 -2.575", "Mo 0.001 -2.235 -3.867", "Mo -0.001 2.235 3.867", "Mo 0.002 2.234 -3.867", "Mo -0.002 -2.234 3.867"]}, "run_times": ["r²SCAN relaxation of the perfect crystal, in the DFT code (1 atoms): 13 s on 8 vCPUs (AMD EPYC).", "r²SCAN single points of the perfect crystal, in the DFT code, in which at least one calculation stopped for want of memory (17 atoms): 650 s on 8 vCPUs (AMD EPYC).", "r²SCAN relaxations and single points along a slip, in the DFT code, 2 runs (17 atoms): 301 to 2,166 s each on 16 vCPUs (AMD EPYC).", "a search of a guest's sites and forms on the learned potential PET-MAD (102 atoms): 32 s on 16 vCPUs (Intel Xeon).", "r²SCAN runs of the wide cell without a guest, in the DFT code, 2 runs (102 atoms): 239 to 820 s each on 16 vCPUs (AMD EPYC, AMD EPYC 9755).", "r²SCAN relaxation and single point of a guest at one site, in the DFT code, 5 runs (102 atoms): 1,919 to 3,312 s each on 16 vCPUs (Intel Xeon, Intel Xeon 6975P-C, Intel Xeon Platinum 8488C).", "PBEsol search for the perfect crystal's volume, in the DFT code (1 atoms): 5 s on 8 vCPUs (AMD EPYC).", "PBEsol single points on r²SCAN's structures, in the DFT code, 3 runs (102 atoms): 579 to 641 s each on 16 vCPUs (Intel Xeon 6975P-C).", "RPBE search for the perfect crystal's volume, in the DFT code (1 atoms): 6 s on 8 vCPUs (AMD EPYC).", "RPBE single points on r²SCAN's structures, in the DFT code, 3 runs (102 atoms): 786 to 1,177 s each on 16 vCPUs (AMD EPYC 9755)."]}